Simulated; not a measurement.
{"material": "P6₄22 TaSi₂(10-10) on Fm-3m SrTe(100)", "family": "metals on semiconductors and insulators", "design": {"substrate": "SrTe", "film": "TaSi2", "fit": 1}, "method": "One abrupt interface between two stoichiometric slabs in vacuum, at 0 K, with the film strained to the substrate. Indices are on the axes of each space group's standard setting. Each crystal was relaxed beforehand in r²SCAN+rVV10 in VASP. The learned potential PET-MAD ranked its faces and endings, and with D3 chose the arrangement, and but for magnetic metals and some other magnets set the film's thinning and inner displacements and each slab's far face, which DFT holds as they are. r²SCAN+rVV10 in our DFT code (PAW, 480 eV, dipole correction) relaxed up to 6 Å on each side of the interface, and the same atoms of each slab alone, for up to three pairs of endings. The values are those of the pair with the highest work of separation less the cost of its two cuts, which is the potential's less what the bare slabs gain in DFT. Band edges are those of the unstrained bulk crystals in HSE06, plus any spin–orbit shift from r²SCAN in VASP, lined up by the atoms' potentials in each slab's middle, and followed to the interface along any field there.", "check_against_measurements": {"summary": "The barriers were compared with published measurements on 249 pairs, whatever face was measured and with a pair's two barriers related by its measured gap, and were 0.45 eV off for electrons and 0.53 for holes (root mean square), with the largest misses on wide gaps. Their differences between two substrates under one metal beat predicting none, though for electrons only narrowly without the gaps of over 5 eV, but those between two metals on one substrate didn't: they were 0.44 eV off against 0.38, though 70% of those measured at 0.2 eV or more had the right sign. The works were compared with those of 62 pairs, mostly from liquid drops on ceramics or glass and then raised by 28% (the median by which the solid metals' calculated surface energies exceed their liquids' measured surface tensions), and were 0.76 J/m² too high on average, most of all on nitrides, SiC and diamond, and their differences were worse than predicting none (1.04 against 0.54 J/m²). The dipole is unchecked. Where two metals' barriers were calculated to differ by 0.65 eV or more, the measured difference was typically a third of that, so a ranking of metals is the calculation's, and may not hold in real contacts. The 25 electron barriers that were calculated at 0.6 eV or less, with 1.5 eV or more for holes, were 0.5 eV too low on average. About a fifth of the library was added after this comparison: most of its magnets, ordered alloys and semimetals, every crystal of over 24 atoms, and those with Pr, Nd or a noble gas. Eleven electron barriers with those metals, seven of them Cr's, were then 0.77 eV off, or 0.43 without Cr on BN, which was 2.2 eV too low. Three more were stopped unfinished.", "properties": {"electron barrier": {"bar": "missed, with an error in a change of substrate of 0.63 eV, against a bar of 0.40 and 1.31 for predicting no change", "least_change_taken_as_resolved": "0.65 eV"}, "hole barrier": {"bar": "missed, with an error in a change of substrate of 0.80 eV, against a bar of 0.40 and 1.71 for predicting no change", "least_change_taken_as_resolved": "0.8 eV"}}, "failed": {"a barrier's change between two metals on one substrate": "an error of 0.44 eV, against a bar of 0.40 and 0.38 for predicting no change", "work of separation": "an error in a change of 1.04 J/m², against a bar of 0.45 and 0.54 for predicting no change"}}, "known_limit": "Against measurements of liquid metals on crystals with a gap, this method's works of separation did worse than predicting no change. They are those of ideal, clean faces, and can be many times the measured ones, above all on diamond, SiC and nitrides. Our DFT code often warns that a k-mesh, which is shifted off Γ, lacks the crystal's symmetry. For 107 bulk crystals with that warning, the HSE06 gaps were within 0.1 eV of VASP's. Its effect on the slabs is untested.", "warnings": ["Nothing tests how far the two crystals would react in time, or whether this interface could be grown. Other faces, endings or oxygen contents can give very different values."], "substrate": {"formula": "SrTe", "space_group": "Fm-3m", "lattice_lengths_A": [6.679, 6.679, 6.679], "face": "(100)", "cells_in_the_ending": 1, "outer_planes_before_relaxing": "SrTe, SrTe at 3.3 Å", "on_the_relaxed_bare_face": "each element's outermost atom lies at a depth of 0.0 Å for Te and 0.1 Å for Sr", "hse06_gap_eV": 2.2, "r2scan_rvv10_gap_without_spin_orbit_coupling_eV": 2.1, "spin_orbit_coupling_included": true, "bare_ionisation_energy_eV": 4.61, "bare_electron_affinity_eV": 2.42}, "film": {"formula": "TaSi2", "space_group": "P6_422", "lattice_lengths_A": [4.767, 4.767, 6.553], "face": "(10-10)", "cells_in_the_ending": 1, "outer_planes_before_relaxing": "Ta, Si₂ at 0.7 Å, Si at 1.3 Å, Ta₂ at 2.1 Å", "on_the_relaxed_bare_face": "each element's outermost atom lies at a depth of 0.0 Å for Ta and 0.3 Å for Si", "note": "The lattice lengths are the unstrained crystal's, and the bare levels the strained film's.", "bare_work_function_eV": 3.77}, "fit": "3 cells of TaSi₂(10-10) on 4 of SrTe(100), with [1-210] along [011], in 89.2 Å² and 129 atoms; the film is strained by −0.9% and −3.9% in the plane and +1.3% along its normal", "values": {"electron_barrier_eV": 0.64, "hole_barrier_eV": 1.55, "work_of_separation_J_per_m2": 1.27, "shortest_distance_across_A": 2.78, "interface_dipole_eV": 0.71}, "standard_errors": {}, "definitions": {"electron_barrier_eV": "The substrate's conduction edge less the Fermi level.", "hole_barrier_eV": "The Fermi level less the substrate's valence edge.", "work_of_separation_J_per_m2": "The energy to part the interface into two relaxed slabs, with the film still strained.", "shortest_distance_across_A": "The shortest distance between an atom of the substrate and one of the film.", "interface_dipole_eV": "How far joining raises the film's levels against the substrate's, from where a common vacuum level puts them."}, "search": ["the learned potential PET-MAD, with D3's dispersion, relaxed 32 placings of 2 pairs of endings, and has a work of separation of 1.23 J/m² for this one", "SrTe ends, before relaxing and in one cell of its face, in SrTe, SrTe at 3.3 Å", "TaSi₂ ends, before relaxing and in one cell of its face, in Ta, Si₂ at 0.7 Å, Si at 1.3 Å, Ta₂ at 2.1 Å", "TaSi₂ is chiral, and the search may have laid it in either hand"], "other_endings": ["in the same DFT with TaSi₂ ending in Si₂, Si at 0.7 Å, Ta₂ at 1.4 Å, Si at 2.2 Å, which ranks 0.53 J/m² behind: electron barrier 1.08 eV, hole barrier 1.12 eV, dipole +1.13 eV and work of separation 0.74 J/m², with a bare work function of 4.62 eV for TaSi₂ and Si–Te nearest across (its joined cell's furthest atom, of Si, moved 0.41 Å)"], "bonding": "shortest distance across 2.78 Å (Ta–Te, the film's atom first); contacts within 1.17 times their covalent radii and 0.7 Å of both atoms' shortest: Ta–Te 4.5 per nm² at 2.78–3.10 Å, Si–Sr 4.5 per nm² at 3.16–3.23 Å, Ta–Sr 2.2 per nm² at 3.55–3.57 Å", "structure": {"cell_A": [[4.723, 0.0, 0.0], [0.0, 18.892, 0.0], [0.0, 0.0, 44.8]], "symbols": "Sr Te Sr Te Sr Te Sr Te Sr Te Sr Te Sr Te Sr Te Sr Te Sr Te Sr Te Sr Te Sr Te Sr Te Sr Te Sr Te Sr Te Sr Te Sr Te Sr Te Sr Te Sr Te Sr Te Sr Te Si Si Si Ta Ta Si Si Si Ta Si Si Si Ta Ta Si Si Si Ta Si Si Si Ta Ta Si Si Si Ta Si Si Si Ta Ta Si Si Si Ta Si Si Si Ta Ta Si Si Si Ta Si Si Si Ta Ta Si Si Si Ta Si Si Si Ta Ta Si Si Si Ta Si Si Si Ta Ta Si Si Si Ta Si Si Si Ta Ta Si Si Si Ta", "substrate_atoms": 48, "positions_from_the_learned_potential_A": [[2.37, 2.36, 7.18], [0.0, 0.0, 7.05], [0.01, 0.0, 10.4], [2.36, 2.37, 10.44], [2.36, 2.36, 13.75], [0.0, 0.0, 13.75], [0.0, 0.0, 17.09], [2.36, 2.36, 17.09], [2.35, 2.36, 20.35], [4.7, 18.86, 20.49], [4.62, 18.74, 23.92], [2.23, 2.25, 23.56], [2.37, 7.09, 7.18], [0.0, 4.73, 7.05], [0.01, 4.73, 10.4], [2.36, 7.09, 10.44], [2.36, 7.08, 13.75], [0.0, 4.72, 13.75], [0.0, 4.72, 17.09], [2.36, 7.08, 17.09], [2.37, 7.11, 20.35], [4.72, 4.73, 20.51], [4.71, 4.74, 23.99], [2.47, 7.23, 23.57], [2.37, 11.81, 7.18], [0.0, 9.45, 7.05], [0.01, 9.45, 10.4], [2.36, 11.81, 10.44], [2.36, 11.81, 13.75], [0.0, 9.45, 13.75], [4.72, 9.45, 17.09], [2.36, 11.81, 17.09], [2.37, 11.82, 20.4], [0.01, 9.49, 20.5], [0.07, 9.64, 23.96], [2.39, 12.04, 23.8], [2.37, 16.53, 7.18], [0.0, 14.17, 7.05], [0.01, 14.17, 10.4], [2.36, 16.53, 10.44], [2.36, 16.53, 13.75], [0.0, 14.17, 13.75], [0.0, 14.17, 17.09], [2.36, 16.53, 17.09], [2.34, 16.53, 20.4], [4.72, 14.18, 20.31], [4.7, 14.18, 23.51], [2.3, 16.33, 23.81], [0.91, 12.32, 37.75], [3.69, 9.77, 37.74], [2.3, 7.9, 37.28], [3.4, 12.06, 36.48], [1.2, 10.03, 36.49], [4.66, 7.9, 35.93], [3.58, 9.99, 35.06], [1.03, 12.11, 35.06], [2.3, 7.9, 34.42], [3.52, 12.11, 33.77], [1.08, 9.99, 33.77], [4.66, 7.9, 33.14], [1.12, 12.09, 32.36], [3.48, 10.01, 32.36], [2.29, 7.91, 31.64], [1.18, 10.01, 30.93], [3.43, 12.09, 30.93], [4.66, 7.9, 30.33], [1.18, 12.11, 29.59], [3.44, 9.99, 29.6], [2.29, 7.91, 29.03], [3.52, 12.11, 28.23], [1.11, 9.98, 28.23], [4.69, 7.89, 27.29], [3.36, 10.0, 26.79], [1.22, 12.08, 26.87], [2.33, 7.78, 26.29], [0.91, 6.03, 37.75], [3.69, 3.48, 37.74], [2.3, 1.6, 37.28], [3.4, 5.77, 36.48], [1.2, 3.73, 36.49], [4.66, 1.6, 35.93], [3.58, 3.69, 35.06], [1.03, 5.81, 35.06], [2.3, 1.6, 34.42], [3.52, 5.81, 33.77], [1.08, 3.69, 33.77], [4.66, 1.6, 33.14], [1.12, 5.8, 32.36], [3.48, 3.71, 32.36], [2.31, 1.6, 31.64], [1.18, 3.7, 30.96], [3.42, 5.8, 30.96], [4.67, 1.6, 30.33], [1.16, 5.81, 29.64], [3.44, 3.7, 29.64], [2.31, 1.6, 29.03], [3.48, 5.85, 28.29], [1.12, 3.66, 28.28], [4.65, 1.61, 27.29], [3.44, 3.8, 26.88], [1.17, 5.7, 26.88], [2.29, 1.71, 26.29], [0.91, 18.62, 37.75], [3.69, 16.07, 37.74], [2.3, 14.19, 37.28], [3.4, 18.36, 36.48], [1.2, 16.33, 36.49], [4.66, 14.2, 35.93], [3.58, 16.29, 35.06], [1.03, 18.4, 35.06], [2.3, 14.2, 34.42], [3.52, 18.41, 33.77], [1.08, 16.29, 33.77], [4.66, 14.2, 33.14], [1.12, 18.39, 32.36], [3.48, 16.3, 32.36], [2.3, 14.2, 31.61], [1.17, 16.31, 30.93], [3.42, 18.39, 30.93], [4.66, 14.2, 30.3], [1.16, 18.41, 29.6], [3.42, 16.29, 29.59], [2.3, 14.2, 28.92], [3.49, 18.42, 28.23], [1.08, 16.29, 28.23], [4.67, 14.2, 27.15], [3.39, 16.3, 26.89], [1.25, 18.39, 26.78], [2.31, 14.19, 26.16]], "relaxed_positions_A": [[2.37, 2.36, 7.18], [0.0, 0.0, 7.05], [0.01, 0.0, 10.4], [2.36, 2.37, 10.44], [2.36, 2.36, 13.75], [0.0, 0.0, 13.75], [0.0, 0.0, 17.09], [2.36, 2.36, 17.09], [2.34, 2.36, 20.37], [4.69, 18.86, 20.49], [4.63, 18.72, 23.98], [2.25, 2.24, 23.58], [2.37, 7.09, 7.18], [0.0, 4.73, 7.05], [0.01, 4.73, 10.4], [2.36, 7.09, 10.44], [2.36, 7.08, 13.75], [0.0, 4.72, 13.75], [0.0, 4.72, 17.09], [2.36, 7.08, 17.09], [2.36, 7.1, 20.38], [4.71, 4.73, 20.51], [4.69, 4.74, 24.1], [2.41, 7.24, 23.58], [2.37, 11.81, 7.18], [0.0, 9.45, 7.05], [0.01, 9.45, 10.4], [2.36, 11.81, 10.44], [2.36, 11.81, 13.75], [0.0, 9.45, 13.75], [4.72, 9.45, 17.09], [2.36, 11.81, 17.09], [2.36, 11.8, 20.41], [0.0, 9.49, 20.49], [0.03, 9.66, 23.99], [2.36, 12.07, 23.83], [2.37, 16.53, 7.18], [0.0, 14.17, 7.05], [0.01, 14.17, 10.4], [2.36, 16.53, 10.44], [2.36, 16.53, 13.75], [0.0, 14.17, 13.75], [0.0, 14.17, 17.09], [2.36, 16.53, 17.09], [2.34, 16.55, 20.4], [4.71, 14.18, 20.28], [4.69, 14.18, 23.43], [2.3, 16.3, 23.83], [0.93, 12.32, 37.82], [3.7, 9.77, 37.81], [2.31, 7.89, 37.35], [3.42, 12.06, 36.55], [1.21, 10.03, 36.56], [4.68, 7.89, 36.0], [3.59, 9.98, 35.13], [1.04, 12.1, 35.13], [2.31, 7.89, 34.49], [3.54, 12.1, 33.84], [1.1, 9.98, 33.84], [4.68, 7.9, 33.21], [1.14, 12.09, 32.43], [3.5, 10.0, 32.43], [2.31, 7.9, 31.67], [1.2, 10.01, 30.98], [3.45, 12.08, 30.97], [4.67, 7.9, 30.37], [1.23, 12.11, 29.65], [3.44, 9.99, 29.64], [2.31, 7.91, 29.07], [3.59, 12.1, 28.24], [1.1, 9.99, 28.26], [4.72, 7.88, 27.33], [3.31, 10.0, 26.78], [1.3, 12.12, 26.95], [2.37, 7.79, 26.31], [0.93, 6.02, 37.82], [3.7, 3.47, 37.81], [2.31, 1.59, 37.35], [3.42, 5.76, 36.55], [1.21, 3.73, 36.56], [4.68, 1.6, 36.0], [3.59, 3.69, 35.13], [1.04, 5.8, 35.13], [2.31, 1.6, 34.49], [3.54, 5.81, 33.84], [1.1, 3.69, 33.84], [4.68, 1.6, 33.21], [1.14, 5.79, 32.43], [3.5, 3.7, 32.43], [2.32, 1.6, 31.67], [1.2, 3.71, 31.0], [3.43, 5.79, 31.0], [4.68, 1.6, 30.37], [1.2, 5.81, 29.67], [3.44, 3.69, 29.67], [2.33, 1.59, 29.07], [3.52, 5.83, 28.29], [1.11, 3.66, 28.29], [4.64, 1.61, 27.33], [3.39, 3.79, 26.89], [1.25, 5.7, 26.89], [2.27, 1.7, 26.31], [0.93, 18.61, 37.82], [3.7, 16.06, 37.81], [2.31, 14.19, 37.35], [3.42, 18.35, 36.55], [1.21, 16.32, 36.56], [4.68, 14.19, 36.0], [3.59, 16.28, 35.13], [1.04, 18.4, 35.13], [2.31, 14.19, 34.49], [3.54, 18.4, 33.84], [1.1, 16.28, 33.84], [4.68, 14.19, 33.21], [1.14, 18.39, 32.43], [3.5, 16.3, 32.43], [2.32, 14.19, 31.63], [1.19, 16.3, 30.97], [3.43, 18.38, 30.98], [4.68, 14.19, 30.32], [1.2, 18.4, 29.64], [3.4, 16.27, 29.66], [2.32, 14.19, 28.95], [3.54, 18.4, 28.26], [1.04, 16.29, 28.24], [4.68, 14.19, 27.04], [3.34, 16.27, 26.95], [1.32, 18.38, 26.78], [2.32, 14.19, 26.09]], "largest_force_eV_per_A": 0.049}, "run_times": ["structure search with the learned potential PET-MAD and D3 (129 atoms): 119 s on 16 vCPUs (AMD EPYC).", "r²SCAN+rVV10 potentials and edges of a bulk crystal in our DFT code (2 atoms): 7 s on 16 vCPUs (AMD EPYC).", "HSE06 band edges of a bulk crystal in our DFT code (2 atoms): 7 s on 16 vCPUs (AMD EPYC).", "r²SCAN+rVV10 relaxation of a slab in our DFT code, 5 runs (48 to 129 atoms): 72 to 1,241 s each on 16 vCPUs (Intel Xeon).", "r²SCAN+rVV10 single point of a slab in our DFT code, 5 runs (48 to 129 atoms): 62 to 413 s each on 16 vCPUs (AMD EPYC, Intel Xeon)."]}